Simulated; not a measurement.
{"series": "Adsorption of InCl3 on Ru(0001)", "what_changes": "how the surface is ended", "about": "These values are gathered from the members' own records, and the series may have further members that aren't given here. A pair of members is compared in the methods that have both. The methods disagree on it if two put it in opposite orders, each by more than any stated margin, and it's otherwise too close to tell if one is within that margin. Signs are counted likewise. A percentage is null where the mean size is within the margin. Agreement between methods doesn't show that they're right.", "quantities": [{"quantity": "adsorption energy, in eV", "methods_and_checks": ["Plane-wave PAW DFT, with one adsorbate in a periodic slab's cell. A learned potential proposed the poses, r²SCAN+rVV10 relaxed the best, and the other functionals took its lowest structure, which they relaxed again on metals and left as it was elsewhere, so another form may be lower in them. Each value is for the lowest structure found in which the adsorbate stays whole, counted from the clean slab and the free adsorbate, and is negative for binding. A member that reacted in every start, or in effect in its lowest structure, is missing. Reactions weren't searched for and no barrier was calculated, so a member with no remark on a lower product may be only metastable too. Members can also differ in their cell, as each one's coverage shows, and unlike surfaces in their slab's thickness and in how fully they're ended."], "members": [{"member": "Ru(0001), with a full layer of H in fcc hollows", "note": "1.0 per nm²; In bonded to the surface's Ru at 2.90 Å; counted from the monomer, though its vapour can be largely dimers; its class is unchecked against measurements", "r²SCAN+rVV10": -1.06, "rev-vdW-DF2": -0.83, "vdW-DF2": -0.66}, {"member": "Ru(0001), with a quarter layer of O in hcp hollows (2×2)", "note": "1.0 per nm²; In bonded to the surface's Ru at 2.69 Å, with 2 In–Cl bonds much stretched; counted from the monomer, though its vapour can be largely dimers; the search also met a lower product of a reaction, at -3.35 eV in r²SCAN+rVV10; its class is unchecked against measurements; its own record has a doubt", "r²SCAN+rVV10": -3.17, "rev-vdW-DF2": -2.9}], "agreement": {"margin": 0.05, "all methods": {"on_each_member's_sign": {"agree": 2, "disagree": 0}, "on_each_pair's_order": {"agree": 1, "disagree": 0}}, "rev-vdW-DF2 against r²SCAN+rVV10": {"on_each_member's_sign": {"agree": 2, "disagree": 0}, "on_each_pair's_order": {"agree": 1, "disagree": 0}, "mean_difference": 0.25, "mean_absolute_difference_as_percent_of_the_mean_size": 11.8, "mean_absolute_difference_in_changes_between_members_as_percent_of_their_mean_size": 1.9}}}]}